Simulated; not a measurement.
{"series": "Adsorption of WF6 on metals with adsorbed O", "what_changes": "the metal, with its usual cover of O", "about": "These values are gathered from the members' own records, and the series may have further members that aren't given here. A pair of members is compared in the methods that have both. The methods disagree on it if two put it in opposite orders, each by more than any stated margin, and it's otherwise too close to tell if one is within that margin. Signs are counted likewise. A percentage is null where the mean size is within the margin. Agreement between methods doesn't show that they're right.", "quantities": [{"quantity": "adsorption energy, in eV", "methods_and_checks": ["Plane-wave PAW DFT, with one adsorbate in a periodic slab's cell. A learned potential proposed the poses, r²SCAN+rVV10 relaxed the best, and the other functionals took its lowest structure, which they relaxed again on metals and left as it was elsewhere, so another form may be lower in them. Each value is for the lowest structure found in which the adsorbate stays whole, counted from the clean slab and the free adsorbate, and is negative for binding. A member that reacted in every start, or in effect in its lowest structure, is missing. Reactions weren't searched for and no barrier was calculated, so a member with no remark on a lower product may be only metastable too. Members can also differ in their cell, as each one's coverage shows, and unlike surfaces in their slab's thickness and in how fully they're ended."], "members": [{"member": "Mo(110), with half a layer of O in threefold hollows (2×1)", "note": "0.9 per nm²; W bonded to the surface's O at 1.97 Å; its class is unchecked against measurements", "r²SCAN+rVV10": -0.87, "rev-vdW-DF2": -0.42, "vdW-DF2": -0.34}, {"member": "Ru(0001), with a quarter layer of O in hcp hollows (2×2)", "note": "1.0 per nm²; W bonded to the surface's O at 1.79 Å, with 2 W–F bonds much stretched, with 2 Ru–O bonds of the slab opened; its class is unchecked against measurements; its own record has a doubt", "r²SCAN+rVV10": -0.93, "rev-vdW-DF2": -0.52, "vdW-DF2": -0.57}, {"member": "W(110), with half a layer of O in threefold hollows (2×1)", "note": "0.9 per nm²; F bonded to the surface's W at 2.23 Å; its class is unchecked against measurements", "r²SCAN+rVV10": -0.76, "rev-vdW-DF2": -0.39, "vdW-DF2": -0.54}, {"member": "Ir(111), with a quarter layer of O in fcc hollows (2×2)", "note": "1.0 per nm²; W bonded to the surface's O at 1.79 Å, with 2 W–F bonds much stretched, with 2 Ir–O bonds of the slab opened; its class is unchecked against measurements; its own record has a doubt", "r²SCAN+rVV10": -0.98, "rev-vdW-DF2": -0.53, "vdW-DF2": -0.35}, {"member": "Pt(111), with a quarter layer of O in fcc hollows (2×2)", "note": "0.9 per nm²; no bond to the surface; its class is unchecked against measurements", "r²SCAN+rVV10": -0.46, "rev-vdW-DF2": -0.29, "vdW-DF2": -0.32}], "agreement": {"margin": 0.05, "all methods": {"on_each_member's_sign": {"agree": 5, "disagree": 0}, "on_each_pair's_order": {"agree": 3, "disagree": 2, "too_close_to_tell": 5}}, "rev-vdW-DF2 against r²SCAN+rVV10": {"on_each_member's_sign": {"agree": 5, "disagree": 0}, "on_each_pair's_order": {"agree": 8, "disagree": 0, "too_close_to_tell": 2}, "mean_difference": 0.37, "mean_absolute_difference_as_percent_of_the_mean_size": 46.2, "mean_absolute_difference_in_changes_between_members_as_percent_of_their_mean_size": 52.9}, "vdW-DF2 against r²SCAN+rVV10": {"on_each_member's_sign": {"agree": 5, "disagree": 0}, "on_each_pair's_order": {"agree": 3, "disagree": 2, "too_close_to_tell": 5}, "mean_difference": 0.376, "mean_absolute_difference_as_percent_of_the_mean_size": 47.0, "mean_absolute_difference_in_changes_between_members_as_percent_of_their_mean_size": 106.6}}}]}